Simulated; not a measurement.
{"property": "migration barrier, by several methods", "host": "BaF2", "host_structure": "fluorite-type", "defect": "vacancy of F", "charge": 1, "unpaired_electrons": 0, "definition": "One hop of an atom of F into the fully charged vacancy, over the shortest distance between two sites of that element (in r²SCAN's perfect crystal, 3.10 Å), counted from the lower of its two ends. It had one elastic band, and no other path or form was sought, so it needn't be the barrier to long-range diffusion. That charge needn't be the stable one.", "in_every_method": "The structures are r²SCAN's, in fixed supercells on the host's r²SCAN lattice, and the other methods' values are at those. A method shares the doubts of those that it builds on. There is no zero-point, thermal or spin–orbit term, and the two functionals have no added dispersion term. The supercells have no spin polarisation. A charged cell has a uniform background, and no correction, which would nearly cancel in a barrier.", "check_against_measurements": "The measured barriers were in cubic halides, LiH, MgO and SrTiO₃, and all but one were under 1 eV, so they say little of other oxides, nitrides or higher charges, whose errors may be several times as large.", "methods": [{"method": "r²SCAN", "program": "dft", "how": "Plane-wave PAW DFT at 520 eV, in 324 sites. The structures were relaxed with Γ alone, and the value is from single points with one mean-value k-point.", "known_error": "It missed 18 measured barriers of vacancies in simple salts and oxides by 0.10 eV on average (at worst 0.34 too low).", "barrier_eV": 0.37, "energies_of_the_band's_images_as_relaxed_eV": [0.0, 0.09, 0.3, 0.37, 0.3, 0.09, 0.0]}, {"method": "HSE06", "program": "dft", "how": "r²SCAN's value, plus the change from r²SCAN to HSE06 in self-consistent single points, in 96 sites at 520 eV with one mean-value k-point.", "known_error": "It missed 18 measured barriers of vacancies in simple salts and oxides by 0.12 eV on average (at worst 0.38 too low).", "barrier_eV": 0.33}, {"method": "RPA+ on r²SCAN's orbitals", "program": "dft", "how": "r²SCAN's value, plus the change from r²SCAN to exact exchange with random-phase correlation and a local short-range correction, evaluated once on r²SCAN's orbitals. That is for the whole cell of 96 sites at 500 eV, without the cores' correlation, at the one k-point (½, ½, 0).", "known_error": "It missed 18 measured barriers of vacancies in simple salts and oxides by 0.09 eV on average (at worst 0.33 too low). Another k-point moved its change by up to 0.24 eV in a test with a small gap, and by 0.03 or less in four others.", "barrier_eV": 0.39, "each_run_with_its_scf": ["30.5 minutes on 32 vCPUs, with 26 GiB", "27.5 minutes on 32 vCPUs, with 26 GiB"]}, {"method": "RPA+ on HSE06's orbitals", "program": "dft", "how": "HSE06's value, plus the change from HSE06 to exact exchange with random-phase correlation and a local short-range correction, evaluated once on HSE06's orbitals. That is for the whole cell of 96 sites at 500 eV, without the cores' correlation, at the one k-point (½, ½, 0).", "known_error": "It missed 18 measured barriers of vacancies in simple salts and oxides by 0.09 eV on average (at worst 0.34 too low). Other k-points moved its change by up to 0.05 eV in five hops in Si and Ge.", "barrier_eV": 0.39, "each_run_with_its_scf": ["43.5 minutes on 32 vCPUs, with 32 GiB", "36.2 minutes on 32 vCPUs, with 32 GiB"]}, {"method": "CCSD(T) embedded in RPA+", "program": "dft", "how": "The value in RPA+ on HSE06's orbitals, plus the change when coupled cluster with singles, doubles and perturbative triples replaces it for 40 electrons on and around 1 F and 4 Ba, in the same cell and at the same k-point. It keeps about 8 to 11 virtual natural orbitals for each occupied one, with an MP2 correction for more. The rest of the crystal stays in RPA+.", "known_error": "It missed 18 measured barriers of vacancies in simple salts and oxides by 0.09 eV on average (at worst 0.34 too low). A larger region or more virtual orbitals moved it by up to 0.03 eV in five simple closed-shell hops.", "barrier_eV": 0.39, "each_run_with_its_scf_and_rpa": ["69.3 minutes on 32 vCPUs, with 39 GiB", "78.2 minutes on 32 vCPUs, with 39 GiB"]}], "warnings_in_those_runs": {"correlation_precision": "With these settings, the correlated method runs partly below double precision."}, "structures": {"about": "r²SCAN's places in the smaller cell, in Å, of the atoms near the change, at the minimum and then at the saddle, where like atoms are paired by nearness. A star marks CCSD(T)'s region.", "unit_cell_ang": [[6.195, 0.0, 0.0], [0.0, 6.195, 0.0], [0.0, 0.0, 6.195]], "supercell_ang": [[12.389, 0.0, 0.0], [0.0, 12.389, 0.0], [0.0, 0.0, 12.389]], "atoms": ["F* 0.00 0.00 0.00 → -0.07 -1.37 0.06", "Ba* -1.65 -1.27 -1.65 → -1.74 -1.37 -1.74", "Ba* 1.65 -1.27 1.65 → 1.74 -1.37 1.74", "Ba* 1.55 1.72 -1.55 → 1.61 1.76 -1.61", "Ba* -1.55 1.73 1.55 → -1.61 1.74 1.61", "F 0.02 0.19 3.11 → 0.04 0.21 3.05", "F -0.02 0.19 -3.11 → -0.03 0.21 -3.03", "F -3.11 0.19 -0.02 → -3.05 0.21 -0.04", "F 3.11 0.19 0.02 → 3.03 0.21 0.03", "F 0.00 3.28 0.00 → 0.00 3.13 0.00"]}, "run_times": ["r²SCAN relaxation of the crystal, in the DFT code (12 atoms): 19 s on 16 vCPUs (AMD EPYC).", "r²SCAN relaxation, in the DFT code, 4 runs (95 to 323 atoms): 24 to 153 s each on 16 vCPUs (AMD EPYC).", "r²SCAN elastic band, in the DFT code, 2 runs (95 to 323 atoms): 54 to 243 s each on 32 vCPUs (AMD EPYC).", "r²SCAN single point, in the DFT code, 4 runs (95 to 323 atoms): 12 to 156 s each on 16 vCPUs (AMD EPYC).", "HSE06 single point, in the DFT code, 2 runs (95 atoms): 85 to 94 s each on 16 vCPUs (AMD EPYC).", "RPA+ single point on r²SCAN's orbitals, in the DFT code, 2 runs (95 atoms): 1,649 to 1,830 s each on 32 vCPUs (AMD EPYC).", "RPA+ single point on HSE06's orbitals, in the DFT code, 2 runs (95 atoms): 2,172 to 2,614 s each on 32 vCPUs (AMD EPYC).", "CCSD(T) within RPA+ single point on HSE06's orbitals, in the DFT code, 2 runs (95 atoms): 4,157 to 4,694 s each on 32 vCPUs (AMD EPYC)."]}